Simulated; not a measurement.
{"series": "Crystals of Cl and Nb", "what_changes": "the composition, and with it the structure", "about": "These values are gathered from the members' own records, and the series may have further members that aren't given here. A pair of members is compared in the methods that have both. The methods disagree on it if two put it in opposite orders, each by more than any stated margin, and it's otherwise too close to tell if one is within that margin. Signs are counted likewise. A percentage is null where the mean size is within the margin. Agreement between methods doesn't show that they're right.", "quantities": [{"quantity": "the static energy of formation from the elements, in eV an atom", "methods_and_checks": ["Plane-wave PAW DFT, with no Hubbard U or spin–orbit coupling. rev-vdW-DF2 made the structures, and the other functionals are single points on those. Each energy had a search for lower electronic states, and is extrapolated to no smearing. optB88-vdW is close kin to rev-vdW-DF2, so their agreement shows little, and RPBE has no dispersion, which leaves layered and molecular crystals strained or unbound. Cl is counted from the free molecule. This sort of solid hasn't been checked against measurements here."], "members": [{"member": "NbCl5 in C2/m (12)", "rev-vdW-DF2": -1.443, "r²SCAN+rVV10": -1.577, "optB88-vdW": -1.526, "RPBE": -1.207}, {"member": "NbCl4 in C2/m (12)", "rev-vdW-DF2": -1.473, "r²SCAN+rVV10": -1.618, "optB88-vdW": -1.555, "RPBE": -1.212}, {"member": "Nb3Cl8 in P-3m1 (164)", "rev-vdW-DF2": -1.49, "r²SCAN+rVV10": -1.654, "optB88-vdW": -1.566, "RPBE": -1.204}, {"member": "Nb3Cl7 in Cmce (64)", "rev-vdW-DF2": -1.449, "r²SCAN+rVV10": -1.603, "optB88-vdW": -1.521, "RPBE": -1.195}], "agreement": {"margin": 0.01, "all methods": {"on_each_member's_sign": {"agree": 4, "disagree": 0}, "on_each_pair's_order": {"agree": 1, "disagree": 1, "too_close_to_tell": 4}}, "r²SCAN+rVV10 against rev-vdW-DF2": {"on_each_member's_sign": {"agree": 4, "disagree": 0}, "on_each_pair's_order": {"agree": 5, "disagree": 0, "too_close_to_tell": 1}, "mean_difference": -0.149, "mean_absolute_difference_as_percent_of_the_mean_size": 10.2, "mean_absolute_difference_in_changes_between_members_as_percent_of_their_mean_size": 60.0}, "optB88-vdW against rev-vdW-DF2": {"on_each_member's_sign": {"agree": 4, "disagree": 0}, "on_each_pair's_order": {"agree": 5, "disagree": 0, "too_close_to_tell": 1}, "mean_difference": -0.0782, "mean_absolute_difference_as_percent_of_the_mean_size": 5.3, "mean_absolute_difference_in_changes_between_members_as_percent_of_their_mean_size": 23.6}, "RPBE against rev-vdW-DF2": {"on_each_member's_sign": {"agree": 4, "disagree": 0}, "on_each_pair's_order": {"agree": 1, "disagree": 0, "too_close_to_tell": 5}, "mean_difference": 0.259, "mean_absolute_difference_as_percent_of_the_mean_size": 17.7, "mean_absolute_difference_in_changes_between_members_as_percent_of_their_mean_size": 95.2}}}]}